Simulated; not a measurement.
{"formula": "SrCuSbS3", "space_group": "Pbam", "property": "effective masses", "method": {"name": "r²SCAN without spin–orbit coupling or phonons, as the bare bands' conductivity masses, averaged over each edge's carriers at 300 K", "program": "The DFT code and BoltzTraP2 26.3.1", "known_error": "In our tests against HSE06 with spin–orbit coupling, r²SCAN's mean masses were 8% off for the electrons of 12 semiconductors and 13% off for the holes of nine, which were mostly too light."}, "notes": ["A carrier's mass is the harmonic mean over directions.", "The distance to the next band is the least at one k-point, among the states within 0.1 eV of the edge.", "Coordinates of k are in the reciprocal axes of the conventional cell.", "The remaining notes are on the crystal's structure and ground state.", "r²SCAN puts Cu's and Ag's filled d levels too high, so such a compound's gap is typically 0.6 to 1.1 eV too narrow, and can close."], "caution": "Some of these results are doubtful; see the notes after them.", "structure": {"cell": {"a": 11.354, "b": 12.172, "c": 8.177}, "sites": [["Sr", "4g", -0.0003, 0.1687, 0], ["Sr", "4h", 0.1697, 0.5137, 0.5], ["Cu", "8i", 0.2278, 0.3221, 0.2438], ["Sb", "4g", 0.1948, 0.5346, 0], ["Sb", "4h", 0.0088, 0.7845, 0.5], ["S", "4g", 0.243, 0.734, 0], ["S", "4h", 0.2217, 0.7547, 0.5], ["S", "8i", 0.0227, 0.3488, 0.2782], ["S", "8i", 0.163, 0.9897, 0.2164]], "relaxed_in": "r²SCAN", "starting_structure": "a guess, made by putting other elements into another crystal's structure, and relaxing or resizing it with learned potentials"}, "values": {"electron_mass_mₑ": 0.57, "electron_masses_by_direction_mₑ": {"along c": 0.51, "along b": 0.52, "along a": 0.71}, "electron_density_of_states_mass_mₑ": 1.0, "effective_density_of_conduction_states_at_300_K_per_cm3": 2.5e+19, "conduction_bottom_at": "zone-boundary point k = (0, 0, 0.5)", "distance_to_the_next_conduction_band_eV": 0.05, "hole_mass_mₑ": 1.9, "hole_masses_by_direction_mₑ": {"along c": 1.4, "along b": 1.4, "along a": 5.9}, "hole_density_of_states_mass_mₑ": 2.1, "effective_density_of_valence_states_at_300_K_per_cm3": 7.8e+19, "valence_top_at": "Γ", "distance_to_the_next_valence_band_eV": 0.0}, "ground_state": {"method": "r²SCAN", "program": "dft", "energy_above_hull_meV_per_atom": 3, "magnetic_order": "none"}, "notes_on_the_results": {"notes": ["HSE06 puts the conduction bottom near k = (0.11, 0, 0), so the electrons' masses may differ from these.", "HSE06 puts the valence top near k = (0.11, 0, 0), so the holes' masses may differ from these."]}, "run_times": {"this_property": ["r²SCAN single point with band energies, 6 runs (48 atoms, 12 k-points): from 36 s (bands at 16 k-points) to 12 min (bands at 320 k-points) on 16 vCPUs (Intel Xeon), summing to 29 min.", "BoltzTraP2, band interpolation and Boltzmann transport (48 atoms, 16 bands, 520 irreducible k-points): 7 s on 4 vCPUs (Intel Xeon).", "Together these used 7.7 vCPU-hours."]}}